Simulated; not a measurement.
{"material": "amorphous Si₁₅Se₆₉.₇S₁₅.₃", "family": "chalcogenide glasses", "design": {"Ge": 0, "As": 0, "Sb": 0, "Si": 15, "Ga": 0, "chalcogens": {"Se": 82, "S": 18}}, "nominal_atomic_percent": {"Si": 15, "Se": 69.7, "S": 15.3}, "method": "One small cell of this glass, which a learned potential quenched from the melt. r²SCAN-D3 in the DFT code relaxed the atoms without spin, in a cell whose volume the potential had set, and HSE06 was run on the result. A gap lies between a cell's highest filled and lowest empty levels at Γ. The gap without tail states leaves about four orbitals per hundred atoms out of each band. The formation energy is from the elements' crystals, with no correction. The quench is many orders of magnitude faster than any real melt's, and the glass has no hydrogen or pores, so a deposited film may be denser or lighter. This composition may crystallise or unmix when it is really melted. In tests r²SCAN-D3 lowered the potential's resting cells by 20 to 75 meV/atom, so the potential's structures are approximate.", "check_against_measurements": "None of these values has been checked against measurements.", "atoms_in_the_cell": {"S": 12, "Se": 56, "Si": 12}, "shows_crystalline_order": false, "formation_energy_ev_per_atom": -0.148, "r2scan_gap_ev": 0.428, "r2scan_gap_without_tail_states_ev": 1.74, "hse06_gap_ev": 0.765, "hse06_gap_without_tail_states_ev": 2.379, "relaxation": {"converged": true, "steps": 18, "energy_change_ev": -3.771, "largest_force_left_ev_per_angstrom": 0.054}, "structure_from_the_learned_potential": {"cubic_cell_side_angstrom": 13.687, "positions_angstrom": {"S": [[0.324, 2.423, 11.044], [13.633, 3.111, 2.537], [5.46, 10.396, 10.849], [8.198, 8.063, 3.732], [5.685, 13.477, 12.093], [0.095, 5.19, 8.783], [13.598, 8.477, 4.242], [4.835, 11.937, 5.315], [6.441, 9.786, 7.831], [2.834, 7.492, 2.172], [10.569, 8.715, 6.534], [8.512, 12.029, 9.631]], "Se": [[8.731, 12.938, 13.178], [0.797, 9.554, 11.395], [5.019, 6.716, 4.559], [4.754, 6.258, 13.178], [13.306, 5.172, 1.776], [9.999, 5.578, 0.102], [10.666, 13.059, 0.55], [4.217, 10.663, 1.309], [7.331, 3.173, 12.211], [6.09, 8.702, 3.865], [11.717, 11.57, 3.775], [8.813, 9.242, 1.952], [10.994, 5.267, 2.212], [4.024, 2.334, 10.579], [10.78, 1.458, 3.795], [11.145, 8.989, 2.071], [3.384, 12.756, 2.016], [6.141, 6.816, 9.885], [8.274, 2.829, 2.123], [1.737, 5.528, 5.446], [1.293, 11.779, 5.272], [5.272, 1.579, 4.239], [7.075, 12.832, 2.468], [5.811, 6.395, 6.757], [12.433, 13.663, 4.651], [3.221, 10.414, 4.975], [11.308, 4.345, 12.325], [4.643, 2.43, 0.671], [9.624, 6.055, 8.787], [12.185, 10.131, 7.165], [2.432, 12.603, 10.488], [9.203, 3.961, 7.71], [11.059, 2.153, 13.288], [13.088, 7.307, 8.719], [7.091, 3.476, 8.584], [2.648, 5.996, 0.559], [2.251, 9.392, 1.183], [0.398, 0.26, 0.355], [11.819, 10.133, 0.119], [12.271, 13.208, 10.809], [1.425, 7.872, 5.74], [0.279, 2.48, 6.5], [7.546, 7.472, 11.685], [1.351, 2.333, 1.011], [13.044, 8.37, 12.799], [3.108, 8.463, 8.776], [8.902, 1.039, 5.148], [2.484, 7.945, 11.005], [1.576, 13.675, 8.538], [9.291, 8.538, 10.57], [6.31, 5.752, 1.193], [12.165, 1.884, 7.909], [5.712, 4.039, 6.76], [11.693, 5.364, 5.75], [5.473, 13.246, 8.466], [9.056, 10.885, 11.468]], "Si": [[6.631, 3.534, 0.677], [7.358, 1.186, 3.438], [4.394, 0.094, 10.404], [13.668, 4.731, 6.687], [5.448, 1.904, 12.299], [5.276, 8.873, 9.366], [13.474, 0.989, 9.552], [12.865, 1.131, 12.31], [6.506, 11.365, 9.26], [11.275, 6.876, 7.394], [13.159, 10.388, 5.103], [5.059, 13.107, 3.521]]}}, "structure_relaxed_by_dft": {"cubic_cell_side_angstrom": 13.687, "positions_angstrom": {"S": [[0.216, 2.22, 11.25], [0.2, 3.014, 2.649], [5.552, 10.583, 11.012], [9.102, 7.363, 3.632], [5.586, 0.003, 12.138], [13.6, 5.015, 8.797], [13.571, 8.358, 4.301], [4.92, 11.666, 5.223], [6.349, 9.843, 7.95], [2.706, 7.761, 2.371], [10.614, 9.046, 7.074], [8.419, 12.255, 9.585]], "Se": [[8.479, 12.085, 13.184], [0.806, 10.073, 11.236], [5.768, 7.998, 4.469], [4.879, 6.416, 13.577], [13.265, 5.034, 1.984], [10.16, 5.427, 13.538], [10.334, 12.943, 0.485], [3.676, 10.906, 0.698], [7.356, 3.325, 12.352], [7.957, 8.758, 4.895], [11.953, 11.299, 3.601], [9.328, 8.247, 1.633], [10.96, 4.982, 2.092], [4.148, 2.583, 10.479], [10.707, 1.146, 3.839], [11.708, 8.574, 1.669], [3.236, 12.795, 2.051], [5.957, 6.967, 10.289], [8.144, 2.872, 2.388], [1.639, 5.415, 5.392], [1.484, 11.439, 5.752], [5.15, 1.348, 4.353], [7.07, 12.806, 2.456], [5.015, 6.848, 6.354], [12.342, 13.46, 4.618], [3.392, 10.104, 5.009], [11.467, 4.133, 12.196], [4.637, 2.554, 0.735], [9.151, 6.295, 8.365], [12.529, 10.2, 7.313], [2.496, 12.843, 10.606], [8.951, 4.157, 7.2], [10.699, 1.884, 12.971], [12.992, 7.157, 8.877], [6.744, 3.769, 7.75], [2.844, 6.077, 0.971], [1.907, 9.474, 1.22], [0.02, 13.659, 0.46], [11.899, 10.153, 13.656], [12.287, 12.995, 10.682], [1.425, 7.687, 5.83], [0.073, 2.445, 6.411], [7.727, 7.484, 11.811], [1.222, 1.912, 1.05], [12.468, 8.974, 11.66], [3.115, 8.502, 9.023], [8.759, 1.036, 5.294], [2.446, 8.389, 11.307], [1.68, 0.089, 8.592], [9.372, 8.446, 10.602], [6.467, 5.765, 1.5], [12.136, 1.666, 7.954], [5.403, 4.555, 5.992], [11.652, 5.579, 5.794], [5.453, 13.371, 8.422], [9.377, 11.061, 11.199]], "Si": [[6.647, 3.602, 0.821], [7.271, 1.117, 3.555], [4.432, 0.323, 10.38], [13.561, 4.709, 6.694], [5.423, 2.133, 12.323], [5.265, 9.007, 9.592], [13.506, 0.906, 9.617], [12.615, 0.875, 12.338], [6.442, 11.501, 9.295], [11.142, 7.012, 7.512], [13.285, 10.276, 5.146], [5.015, 12.906, 3.473]]}}, "run_times": ["a learned potential's quench at 0.5 K/ps in LAMMPS, 4 melts to a run, 4 runs (399 to 400 atoms): 7,948 to 8,104 s each on 4 vCPUs (AMD EPYC).", "a learned potential's quench of 6 small cells in LAMMPS (79 atoms): 237 s on 4 vCPUs (AMD EPYC).", "r²SCAN-D3 relaxation, 6 runs (79 to 82 atoms): 292 to 588 s each on 16 vCPUs (AMD EPYC).", "r²SCAN-D3 single point, 6 runs (79 to 82 atoms): 9 to 22 s each on 16 vCPUs (AMD EPYC, Intel Xeon).", "HSE06 single point, 6 runs (79 to 82 atoms): 22 to 46 s each on 16 vCPUs (AMD EPYC)."]}